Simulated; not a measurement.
{"subject": "a clean grain boundary", "material": "IrAl (CsCl type)", "boundary": "Σ53 (6-41)[11-2] symmetric tilt boundary", "method": "Plane-wave PAW DFT in our DFT code, at 0 K, without vibrations or spin–orbit coupling. The cell is a periodic bicrystal of 116 atoms, with two equivalent boundaries about 12 Å apart. r²SCAN relaxed its atoms (to 0.01 eV/Å, from a shaken start in place of the program's test for saddles) and its third vector, with the other two held at r²SCAN's bulk lattice. The boundary's energy is the bicrystal's excess over the perfect crystal, on the same k-points in the plane. The work of separation is the energy to part one boundary into two faces in the same repeat, so it has no plastic work and no larger reconstruction. The faces are as the cut leaves them, and may keep part of the boundary. r²SCAN relaxed the faces on a coarser mesh, and their energy is on the bicrystal's. The values in PBEsol and RPBE are single points on r²SCAN's structures, scaled evenly to each method's own bulk volume. The bicrystal's mesh has 50 k-points, a Gaussian smearing of 0.15 eV is extrapolated to none, and the smooth cutoff's middle is 570 eV in r²SCAN, 450 eV in PBEsol and 450 eV in RPBE. The search for lower electronic states was on for these energies.", "search": "Potentials only proposed the structures. 852 trials, many with annealing, varied the grains' slide and the boundary's number of atoms, in repeats of up to 2 coincidence cells, at the crystal's own composition. Most ran on the learned potential NEP89, and the learned potential PET-MAD ranked the best. The first two searches, which were independent, ended on the same energy. r²SCAN relaxed 4 candidates, and this is the lowest that ended soundly, or the simplest within 0.003 J/m² plus 0.7% of it. The cut is the weakest that the potential found among 106 flat and wavy ones.", "lab_check": "Our energies of conducting compounds' boundaries have no lab check, as we found no usable measurement.", "our_tests": "These are of samples from all our crystals. Of 62 boundaries searched again, about three times as long and from other seeds, 4 fell by 3 to 5% in energy and no other by over 1%. In 30, grains 1.7 times as thick changed the energy by 1.3% on average (at most 6.5%), and the excess volume by 0.03 Å (10% of its mean). Relaxing 13 again, with no symmetry and the program's own tolerances and test for saddles, left 12 within 0.5%, while one grain of the other transformed. On six, VASP's r²SCAN was within 3% of our DFT code's in the work of separation, and in the energy within 4%, or 0.003 J/m² for a twin of 0.02.", "doubts": ["Its work of separation is an upper bound, as a larger repeat or a further search may find a weaker cut."], "geometry": {"relation": "The upper grain is the lower one turned by 180° about the boundary's normal.", "disorientation_deg": 27.5, "lower_grain's_directions": {"x": "[11-2]", "y": "[7 13 10]"}, "r²SCAN_lattice_constants_A": [2.994, 2.994, 2.994], "in_series": ["symmetric tilt about [11-2], at 27.5° (the tilt angle, which is 0° on (1-10))"]}, "boundary_energy_J_m2": {"r²SCAN": 1.624, "PBEsol": 1.579, "RPBE": 1.375}, "work_of_separation_J_m2": {"r²SCAN": 3.04, "PBEsol": 3.23, "RPBE": 2.48}, "agreement": "The methods agree on the sign of the boundary's energy, and span 15% of r²SCAN's value. The methods agree on the sign of the work of separation, and span 25% of r²SCAN's value.", "r²SCAN_form": {"about": "A bond joins unlike atoms within 3.24 Å, so any between like atoms go uncounted. An atom is disturbed if its nearest shells, of twelve or more atoms, lie, as a root mean square, over a tenth of the shortest bond from their places in either grain. A hole's radius is the distance from its middle to the nearest nucleus. Counts are for one boundary.", "excess_volume_A3_per_A2": 0.51, "repeat_in_coincidence_cells": 1, "repeat's_area_A2": 65.2, "the_boundary's_plane_is": "no mirror or glide plane", "disturbed_atoms_per_nm2": 35.3, "net_bonds_missing_per_nm2": 15.3, "bonds_cut_in_separation_per_nm2": 21.5, "shortest_distances_A": {"bicrystal": {"Al–Al": 2.7, "Al–Ir": 2.37, "Ir–Ir": 2.48}, "bulk": {"Al–Al": 2.99, "Al–Ir": 2.59, "Ir–Ir": 2.99}}, "roomiest_hole's_radius_A": {"bicrystal": 2.2, "bulk": 1.67}}, "r²SCAN_sites": {"about": "The 12 most disturbed of the boundary's unlike sites, and then the bulk's.", "columns": ["element", "height_over_the_boundary_A", "in_each_repeat", "bonds", "shortest_bond_A", "mean_bond_A", "voronoi_volume_A3", "bader_charge_e"], "rows": [["Al", -0.18, 1, 6, 2.37, 2.47, 13.3, 2.24], ["Ir", 1.02, 1, 6, 2.48, 2.59, 14.4, -2.21], ["Al", -0.43, 1, 8, 2.66, 2.83, 17.7, 2.04], ["Al", 1.11, 1, 6, 2.5, 2.65, 15.7, 2.05], ["Ir", -1.46, 1, 6, 2.47, 2.61, 14.4, -1.89], ["Ir", -0.18, 1, 7, 2.46, 2.53, 13.3, -2.79], ["Ir", -0.78, 1, 7, 2.49, 2.64, 15.7, -2.46], ["Al", -0.16, 1, 7, 2.58, 2.67, 15.0, 2.19], ["Al", -0.1, 1, 9, 2.58, 2.81, 16.1, 2.11], ["Al", -1.62, 1, 6, 2.49, 2.56, 14.5, 2.17], ["Ir", -0.21, 1, 8, 2.56, 2.67, 15.1, -2.43], ["Ir", 1.29, 1, 7, 2.47, 2.62, 14.8, -2.07], ["Ir", "bulk", null, 8, 2.59, 2.59, 13.4, -2.33], ["Al", "bulk", null, 8, 2.59, 2.59, 13.4, 2.33]]}, "r²SCAN_other_forms": [{"repeat_in_coincidence_cells": 2, "boundary_energy_J_m2": 1.653, "excess_volume_A3_per_A2": 0.48}, {"repeat_in_coincidence_cells": 1, "boundary_energy_J_m2": 1.656, "excess_volume_A3_per_A2": 0.46}], "r²SCAN_structure": {"about": "The relaxed bicrystal, in Cartesian Å. One boundary lies at z = 12.43, and the other at about 0.", "cell": [[7.333, 0.0, 0.0], [-1.222, 8.897, 0.0], [0.0, 0.0, 24.865]], "atoms": ["Ir 1.80 1.10 1.02", "Al 4.30 1.75 1.11", "Ir 6.71 2.77 1.29", "Al 1.87 3.60 1.38", "Ir 4.20 4.50 1.83", "Al -0.66 5.39 1.96", "Al 4.25 7.15 2.10", "Ir 1.85 6.16 2.14", "Ir -0.63 7.85 2.50", "Al 1.87 8.63 2.64", "Ir 5.48 0.63 3.01", "Al 0.57 1.46 3.15", "Ir 3.04 2.31 3.39", "Al 5.50 3.14 3.54", "Ir 0.58 3.97 3.78", "Al 3.01 4.84 3.99", "Ir 5.48 5.69 4.19", "Al 0.59 6.53 4.32", "Ir 3.05 7.36 4.58", "Al 5.51 8.19 4.76", "Ir 1.84 0.14 5.00", "Al 4.28 0.98 5.20", "Ir 6.73 1.82 5.46", "Al 1.84 2.65 5.62", "Ir 4.29 3.49 5.82", "Al 6.73 4.34 6.02", "Ir 1.82 5.18 6.21", "Al 4.28 6.02 6.40", "Ir -0.60 6.87 6.61", "Al 1.84 7.71 6.84", "Ir 4.28 8.55 7.04", "Al 0.62 0.50 7.29", "Ir 3.07 1.33 7.48", "Al 5.53 2.15 7.73", "Ir 0.64 3.00 7.88", "Al 3.10 3.82 8.06", "Ir 5.52 4.68 8.26", "Al 0.61 5.54 8.48", "Ir 3.08 6.36 8.60", "Al 5.54 7.23 8.85", "Ir 0.62 8.07 9.08", "Al 4.28 0.03 9.36", "Ir 6.76 0.83 9.55", "Al 1.86 1.60 9.92", "Ir 4.30 2.52 9.98", "Al 6.77 3.30 10.13", "Ir 1.90 4.19 10.24", "Al 4.26 5.11 10.58", "Ir -0.61 5.94 10.68", "Al 1.89 6.72 10.81", "Ir 4.33 7.57 10.97", "Ir 3.16 0.16 11.65", "Al -0.58 8.26 12.00", "Ir 0.67 2.03 12.22", "Al 0.67 4.59 12.26", "Ir 5.55 3.84 12.26", "Al 3.12 2.93 12.27", "Al 5.48 1.26 12.34", "Ir 4.31 7.80 13.45", "Al 1.81 7.15 13.54", "Ir -0.60 6.13 13.72", "Al 4.24 5.30 13.82", "Ir 1.91 4.39 14.26", "Al 6.77 3.51 14.39", "Al 1.86 1.74 14.54", "Ir 4.27 2.73 14.57", "Ir 6.74 1.04 14.93", "Al 4.24 0.26 15.07", "Ir 0.63 8.27 15.44", "Al 5.54 7.43 15.58", "Ir 3.07 6.59 15.82", "Al 0.61 5.76 15.97", "Ir 5.53 4.93 16.21", "Al 3.10 4.06 16.43", "Ir 0.63 3.21 16.62", "Al 5.52 2.37 16.76", "Ir 3.06 1.54 17.01", "Al 0.60 0.70 17.19", "Ir 4.27 8.76 17.43", "Al 1.83 7.92 17.63", "Ir -0.62 7.08 17.89", "Al 4.27 6.24 18.05", "Ir 1.82 5.41 18.25", "Al -0.62 4.56 18.45", "Ir 4.29 3.72 18.65", "Al 1.83 2.88 18.84", "Ir 6.71 2.03 19.05", "Al 4.27 1.18 19.27", "Ir 1.83 0.35 19.47", "Al 5.49 8.40 19.72", "Ir 3.04 7.57 19.92", "Al 0.58 6.74 20.16", "Ir 5.47 5.90 20.31", "Al 3.01 5.08 20.49", "Ir 0.59 4.21 20.69", "Al 5.50 3.36 20.91", "Ir 3.03 2.54 21.04", "Al 0.57 1.67 21.28", "Ir 5.49 0.83 21.52", "Al 1.83 8.87 21.79", "Ir -0.65 8.06 21.98", "Al 4.25 7.30 22.35", "Ir 1.81 6.38 22.41", "Al -0.66 5.59 22.57", "Ir 4.21 4.71 22.67", "Al 1.85 3.79 23.01", "Ir 6.72 2.96 23.11", "Al 4.22 2.18 23.25", "Ir 1.78 1.32 23.41", "Ir 2.95 8.73 24.09", "Al 6.69 0.64 24.44", "Ir 5.44 6.87 24.66", "Al 5.44 4.30 24.69", "Ir 0.56 5.06 24.69", "Al 2.99 5.97 24.70", "Al 0.63 7.64 24.77"]}, "run_times": ["search for the boundary's low forms, on the learned potential NEP89 (in LAMMPS) and the learned potential PET-MAD, 2 runs: 476 to 1,252 s each on 16 vCPUs (AMD EPYC).", "r²SCAN relaxation of the bulk, in our DFT code (2 atoms): 16 s on 16 vCPUs (AMD EPYC).", "r²SCAN relaxation of one form of the boundary, with single points of it and of the perfect crystal, in our DFT code, 3 runs (116 atoms): 572 to 779 s each on 16 vCPUs (AMD EPYC).", "r²SCAN relaxation of one form of the boundary, with single points of it and of the perfect crystal, in our DFT code (236 atoms): 798 s on 32 vCPUs (AMD EPYC).", "r²SCAN single points of the bicrystal and the perfect crystal, in our DFT code, 3 runs (116 to 236 atoms): 1,032 to 1,835 s each on 32 vCPUs (AMD EPYC).", "search for the weakest cut, on the learned potential PET-MAD (116 atoms): 72 s on 16 vCPUs (Intel Xeon).", "r²SCAN relaxation and single point of the cleaved cell, in our DFT code (116 atoms): 1,174 s on 32 vCPUs (AMD EPYC).", "PBEsol relaxation of the bulk, in our DFT code (2 atoms): 14 s on 16 vCPUs (AMD EPYC).", "PBEsol single points of the bicrystal and the perfect crystal, in our DFT code (116 atoms): 587 s on 16 vCPUs (AMD EPYC).", "PBEsol single point of the cleaved cell, in our DFT code (116 atoms): 297 s on 32 vCPUs (AMD EPYC).", "RPBE relaxation of the bulk, in our DFT code (2 atoms): 12 s on 16 vCPUs (AMD EPYC).", "RPBE single points of the bicrystal and the perfect crystal, in our DFT code (116 atoms): 1,158 s on 16 vCPUs (AMD EPYC).", "RPBE single point of the cleaved cell, in our DFT code (116 atoms): 313 s on 32 vCPUs (AMD EPYC)."]}